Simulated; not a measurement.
{"material": "P-4m2 HgCdTe₂(112) [zincblende (110)] on P6₃/mmc BaAgSb(10-12)", "family": "junctions of semiconductors and insulators", "design": {"substrate": "BaAgSb", "film": "HgCdTe2", "fit": 1}, "method": "One abrupt interface between two stoichiometric slabs in vacuum, at 0 K, with the film strained to the substrate. Indices are on the axes of each space group's standard setting. Each crystal was relaxed beforehand in r²SCAN+rVV10 in VASP. The learned potential PET-MAD ranked its faces and endings, and with D3 chose the arrangement, and but for magnetic metals and some other magnets set the film's thinning and inner displacements and each slab's far face, which DFT holds as they are. r²SCAN+rVV10 in our DFT code (PAW, 480 eV, dipole correction) relaxed up to 6 Å on each side of the interface, and the same atoms of each slab alone, for up to three pairs of endings. The values are those of the pair with the highest work of separation less the cost of its two cuts, which is the potential's less what the bare slabs gain in DFT. Band edges are those of the unstrained bulk crystals in HSE06, plus any spin–orbit shift from r²SCAN in VASP, lined up by the atoms' potentials in each slab's middle, and followed to the interface along any field there.", "check_against_measurements": {"summary": "The valence offsets were compared with published measurements on 103 pairs, whatever face was measured, and the conduction offsets on 40, many of them derived from measured gaps. They were 0.91 and 0.93 eV off (root mean square). Half of the valence offsets were within 0.38 eV, but 19 missed by over 1 eV, and the worst by 3.9 eV. Sorted afterwards, those with a face that is said to be made neutral by a partly filled plane, or with a warning of a field, did no better than predicting no change, and those with a gap of over 6 eV were about 1.2 eV off. The work and the dipole are unchecked. About a fifth of the library was added after this comparison: most of its magnets, ordered alloys and semimetals, every crystal of over 24 atoms, and those with Pr, Nd or a noble gas.", "properties": {"valence offset": {"bar": "missed, with a mean error in a change of 0.92 eV, against a bar of 0.35 and 1.76 for predicting no change", "least_change_taken_as_resolved": "0.95 eV"}, "conduction offset": {"bar": "missed, with a mean error in a change of 0.70 eV, against a bar of 0.35 and 1.42 for predicting no change", "least_change_taken_as_resolved": "0.95 eV"}}}, "warnings": ["Spin–orbit coupling may close or invert HgCdTe₂'s gap, which these edges don't allow for, so they may be out by a few tenths of an eV.", "HgCdTe₂ is a small ordered cell, which stands for a crystal whose mixed atoms are usually disordered. Its gap and band edges may differ from a random one's by a few tenths of an eV.", "Nothing tests how far the two crystals would react in time, or whether this interface could be grown. Other faces, endings or oxygen contents can give very different values."], "caution": "Some of these results are doubtful; see the notes after them.", "substrate": {"formula": "BaAgSb", "space_group": "P6_3/mmc", "lattice_lengths_A": [4.844, 4.844, 9.208], "face": "(10-12)", "cells_in_the_ending": 1, "outer_planes_before_relaxing": "AgSb, Ba₂ at 0.5 Å, AgSb at 1.0 Å", "on_the_relaxed_bare_face": "each element's outermost atom lies at a depth of 0.0 Å for Sb, 0.2 Å for Ag and 0.3 Å for Ba", "hse06_gap_eV": 0.35, "r2scan_rvv10_gap_without_spin_orbit_coupling_eV": 0.26, "spin_orbit_coupling_included": true, "bare_ionisation_energy_eV": 3.27, "bare_electron_affinity_eV": 2.92}, "film": {"formula": "HgCdTe2", "space_group": "P-4m2", "lattice_lengths_A": [4.609, 4.609, 6.555], "face": "(112)", "cells_in_the_ending": 1, "outer_planes_before_relaxing": "HgCdTe₂, HgCdTe₂ at 2.3 Å", "on_the_relaxed_bare_face": "each element's outermost atom lies at a depth of 0.0 Å for Te, 0.8 Å for Hg and 0.8 Å for Cd", "note": "The lattice lengths are the unstrained crystal's, and the bare levels the strained film's.", "hse06_gap_eV": 0.43, "r2scan_rvv10_gap_without_spin_orbit_coupling_eV": 0.29, "spin_orbit_coupling_included": true, "bare_ionisation_energy_eV": 5.17, "bare_electron_affinity_eV": 4.73}, "fit": "2 cells of HgCdTe₂(112) on 2 of BaAgSb(10-12), with [11-1] along [1-210], in 120.7 Å² and 176 atoms; the film is strained by +4.8% and −4.4% in the plane and +0.6% along its normal", "values": {"valence_offset_eV": -0.8, "conduction_offset_eV": -0.72, "work_of_separation_J_per_m2": 0.86, "shortest_distance_across_A": 2.63, "interface_dipole_eV": 1.09, "alignment": "a broken gap (type III), with the lower conduction edge in HgCdTe₂ and the higher valence edge in BaAgSb"}, "standard_errors": {"valence_offset_eV": 0.2, "conduction_offset_eV": 0.2, "interface_dipole_eV": 0.2}, "definitions": {"valence_offset_eV": "The film's valence edge less the substrate's.", "conduction_offset_eV": "The film's conduction edge less the substrate's.", "work_of_separation_J_per_m2": "The energy to part the interface into two relaxed slabs, with the film still strained.", "shortest_distance_across_A": "The shortest distance between an atom of the substrate and one of the film.", "interface_dipole_eV": "How far joining raises the film's levels against the substrate's, from where a common vacuum level puts them.", "standard_errors": "Rough allowances for tied endings, a field in a slab, charge in r²SCAN's bands or a semimetal's gap on the k-mesh. They aren't statistical, and leave out the method's own error."}, "search": ["the learned potential PET-MAD, with D3's dispersion, relaxed 32 placings, and has a work of separation of 0.91 J/m² for this one", "BaAgSb ends, before relaxing and in one cell of its face, in AgSb, Ba₂ at 0.5 Å, AgSb at 1.0 Å", "HgCdTe₂ ends, before relaxing and in one cell of its face, in HgCdTe₂, HgCdTe₂ at 2.3 Å", "HgCdTe₂'s indices are on its ordered cell's axes, and its (112) is the (110) face of its parent zincblende"], "other_endings": [], "bonding": "shortest distance across 2.63 Å (Hg–Sb, the film's atom first); contacts within 1.17 times their covalent radii and 0.7 Å of both atoms' shortest: Hg–Sb 1.7 per nm² at 2.63–2.88 Å, Cd–Sb 1.7 per nm² at 2.82–3.01 Å, Te–Ag 1.7 per nm² at 2.96–2.97 Å, Hg–Ag 0.8 per nm² at 3.24 Å, Te–Ba 5.0 per nm² at 3.27–3.48 Å, Cd–Ag 1.7 per nm² at 3.32 Å, Cd–Ba 0.8 per nm² at 3.40 Å", "structure": {"cell_A": [[9.688, 0.0, 0.0], [0.0, 12.457, 0.0], [0.0, 0.0, 60.48]], "symbols": "Ag Sb Ba Ba Ag Sb Ag Sb Ba Ba Ag Sb Ag Sb Ba Ba Ag Sb Ag Sb Ba Ba Ag Sb Ag Sb Ba Ba Ag Sb Ag Sb Ba Ba Ag Sb Ag Sb Ba Ba Ag Sb Ag Sb Ba Ba Ag Sb Ag Sb Ba Ba Ag Sb Ag Sb Ba Ba Ag Sb Ag Sb Ba Ba Ag Sb Ag Sb Ba Ba Ag Sb Ag Sb Ba Ba Ag Sb Ag Sb Ba Ba Ag Sb Ag Sb Ba Ba Ag Sb Ag Sb Ba Ba Ag Sb Te Hg Cd Te Te Hg Cd Te Te Hg Cd Te Te Hg Cd Te Te Hg Cd Te Te Hg Cd Te Te Hg Cd Te Te Hg Cd Te Te Hg Cd Te Te Hg Cd Te Te Hg Cd Te Te Hg Cd Te Te Hg Cd Te Te Hg Cd Te Te Hg Cd Te Te Hg Cd Te Te Hg Cd Te Te Hg Cd Te Te Hg Cd Te Te Hg Cd Te", "substrate_atoms": 96, "positions_from_the_learned_potential_A": [[2.42, 1.59, 7.44], [4.85, 7.75, 7.19], [2.42, 5.28, 7.5], [0.0, 11.23, 7.68], [2.43, 8.71, 8.15], [0.0, 2.49, 8.02], [4.85, 4.4, 10.12], [2.42, 10.69, 10.16], [0.0, 7.98, 10.69], [2.42, 1.77, 10.77], [0.0, 11.58, 11.23], [2.42, 5.3, 11.21], [2.42, 7.2, 13.29], [4.84, 0.97, 13.29], [2.42, 10.79, 13.81], [0.0, 4.56, 13.81], [2.42, 1.92, 14.32], [0.0, 8.14, 14.32], [4.84, 10.03, 16.39], [2.42, 3.8, 16.39], [0.0, 1.16, 16.91], [2.42, 7.38, 16.91], [0.0, 4.74, 17.42], [2.42, 10.97, 17.42], [2.42, 0.4, 19.49], [4.84, 6.62, 19.49], [2.42, 3.98, 20.01], [-0.0, 10.21, 20.01], [2.42, 7.57, 20.52], [0.0, 1.34, 20.52], [4.84, 3.22, 22.59], [2.42, 9.45, 22.59], [-0.0, 6.81, 23.11], [2.42, 0.58, 23.11], [0.0, 10.39, 23.63], [2.42, 4.16, 23.63], [2.43, 6.04, 25.65], [4.86, 12.33, 25.68], [2.43, 9.61, 26.2], [9.68, 3.41, 26.3], [2.42, 0.77, 26.75], [9.68, 6.97, 26.64], [4.79, 8.81, 28.73], [2.43, 2.68, 28.93], [0.06, 12.38, 29.28], [2.42, 6.16, 29.16], [0.06, 3.63, 30.16], [2.42, 9.81, 29.72], [7.27, 1.59, 7.44], [0.01, 7.75, 7.19], [7.27, 5.28, 7.5], [4.85, 11.23, 7.68], [7.27, 8.71, 8.15], [4.85, 2.49, 8.02], [0.0, 4.4, 10.12], [7.27, 10.69, 10.16], [4.84, 7.98, 10.69], [7.27, 1.77, 10.77], [4.85, 11.58, 11.23], [7.27, 5.3, 11.21], [7.27, 7.2, 13.29], [9.69, 0.97, 13.29], [7.27, 10.79, 13.81], [4.84, 4.56, 13.81], [7.27, 1.92, 14.32], [4.84, 8.14, 14.32], [9.69, 10.03, 16.39], [7.27, 3.8, 16.39], [4.84, 1.16, 16.91], [7.27, 7.38, 16.91], [4.84, 4.74, 17.42], [7.27, 10.97, 17.42], [7.27, 0.4, 19.49], [9.69, 6.62, 19.49], [7.27, 3.98, 20.01], [4.84, 10.21, 20.01], [7.27, 7.57, 20.52], [4.84, 1.34, 20.52], [9.69, 3.22, 22.59], [7.27, 9.45, 22.59], [4.84, 6.81, 23.11], [7.27, 0.58, 23.11], [4.84, 10.39, 23.63], [7.27, 4.16, 23.63], [7.27, 6.0, 25.7], [9.68, 12.33, 25.67], [7.26, 9.58, 26.11], [4.85, 3.41, 26.3], [7.27, 0.77, 26.84], [4.86, 6.97, 26.65], [0.06, 8.81, 28.71], [7.27, 2.77, 28.95], [4.79, 12.38, 29.3], [7.28, 6.29, 29.44], [4.81, 3.64, 30.13], [7.27, 9.87, 29.41], [7.27, 9.62, 53.29], [0.04, 4.57, 52.54], [4.85, 4.61, 52.49], [2.45, 9.57, 53.24], [4.85, 6.73, 50.7], [7.28, 8.29, 50.83], [2.41, 8.21, 50.77], [9.68, 6.69, 50.7], [2.41, 9.79, 48.4], [4.84, 5.04, 48.41], [9.67, 5.06, 48.39], [7.27, 9.76, 48.4], [9.69, 6.67, 46.08], [2.44, 8.16, 46.08], [7.26, 8.18, 46.07], [4.86, 6.65, 46.07], [7.28, 9.79, 43.75], [0.03, 5.04, 43.76], [4.86, 5.06, 43.74], [2.45, 9.76, 43.75], [4.87, 6.67, 41.43], [7.31, 8.16, 41.44], [2.45, 8.18, 41.42], [0.04, 6.65, 41.42], [2.46, 9.79, 39.11], [4.9, 5.04, 39.11], [0.04, 5.06, 39.09], [7.32, 9.76, 39.1], [0.05, 6.67, 36.78], [2.49, 8.16, 36.79], [7.32, 8.18, 36.77], [4.91, 6.65, 36.78], [7.4, 9.96, 34.6], [0.06, 5.02, 34.46], [4.87, 5.1, 34.39], [2.57, 9.6, 34.34], [4.73, 6.14, 31.7], [7.33, 9.39, 32.0], [2.42, 8.08, 31.97], [0.13, 6.14, 31.73], [7.27, 3.4, 53.29], [0.04, 10.8, 52.54], [4.85, 10.84, 52.49], [2.45, 3.34, 53.24], [4.85, 0.5, 50.7], [7.28, 2.06, 50.83], [2.41, 1.98, 50.77], [9.68, 0.46, 50.7], [2.41, 3.56, 48.4], [4.84, 11.27, 48.41], [9.67, 11.29, 48.39], [7.27, 3.53, 48.4], [9.69, 0.44, 46.08], [2.44, 1.93, 46.08], [7.26, 1.95, 46.07], [4.86, 0.42, 46.07], [7.28, 3.56, 43.75], [0.03, 11.27, 43.76], [4.86, 11.29, 43.74], [2.45, 3.53, 43.75], [4.87, 0.44, 41.43], [7.31, 1.93, 41.44], [2.45, 1.95, 41.42], [0.04, 0.42, 41.42], [2.46, 3.56, 39.11], [4.9, 11.27, 39.11], [0.04, 11.29, 39.09], [7.32, 3.53, 39.1], [0.05, 0.44, 36.78], [2.49, 1.93, 36.79], [7.32, 1.95, 36.77], [4.91, 0.42, 36.78], [7.29, 3.62, 34.39], [0.37, 11.31, 34.52], [4.85, 11.28, 34.51], [2.48, 3.57, 34.42], [4.91, 0.71, 32.45], [7.32, 2.29, 31.85], [2.46, 2.1, 31.95], [0.03, 0.69, 32.44]], "relaxed_positions_A": [[2.42, 1.59, 7.44], [4.85, 7.75, 7.19], [2.42, 5.28, 7.5], [0.0, 11.23, 7.68], [2.43, 8.71, 8.15], [0.0, 2.49, 8.02], [4.85, 4.4, 10.12], [2.42, 10.69, 10.16], [0.0, 7.98, 10.69], [2.42, 1.77, 10.77], [0.0, 11.58, 11.23], [2.42, 5.3, 11.21], [2.42, 7.2, 13.29], [4.84, 0.97, 13.29], [2.42, 10.79, 13.81], [0.0, 4.56, 13.81], [2.42, 1.92, 14.32], [0.0, 8.14, 14.32], [4.84, 10.03, 16.39], [2.42, 3.8, 16.39], [0.0, 1.16, 16.91], [2.42, 7.38, 16.91], [0.0, 4.74, 17.42], [2.42, 10.97, 17.42], [2.42, 0.4, 19.49], [4.84, 6.62, 19.49], [2.42, 3.98, 20.01], [0.0, 10.21, 20.01], [2.42, 7.57, 20.52], [0.0, 1.34, 20.52], [4.84, 3.22, 22.59], [2.42, 9.45, 22.59], [0.0, 6.81, 23.11], [2.42, 0.58, 23.11], [0.0, 10.39, 23.63], [2.42, 4.16, 23.63], [2.43, 6.05, 25.65], [4.86, 12.32, 25.7], [2.43, 9.6, 26.2], [9.69, 3.41, 26.27], [2.43, 0.76, 26.79], [9.68, 6.96, 26.66], [4.79, 8.83, 28.73], [2.43, 2.7, 28.95], [0.06, 12.37, 29.31], [2.42, 6.19, 29.13], [0.05, 3.65, 30.19], [2.42, 9.83, 29.75], [7.27, 1.59, 7.44], [0.01, 7.75, 7.19], [7.27, 5.28, 7.5], [4.85, 11.23, 7.68], [7.27, 8.71, 8.15], [4.85, 2.49, 8.02], [0.0, 4.4, 10.12], [7.27, 10.69, 10.16], [4.84, 7.98, 10.69], [7.27, 1.77, 10.77], [4.85, 11.58, 11.23], [7.27, 5.3, 11.21], [7.27, 7.2, 13.29], [9.69, 0.97, 13.29], [7.27, 10.79, 13.81], [4.84, 4.56, 13.81], [7.27, 1.92, 14.32], [4.84, 8.14, 14.32], [9.69, 10.03, 16.39], [7.27, 3.8, 16.39], [4.84, 1.16, 16.91], [7.27, 7.38, 16.91], [4.84, 4.74, 17.42], [7.27, 10.97, 17.42], [7.27, 0.4, 19.49], [9.69, 6.62, 19.49], [7.27, 3.98, 20.01], [4.84, 10.21, 20.01], [7.27, 7.57, 20.52], [4.84, 1.34, 20.52], [9.69, 3.22, 22.59], [7.27, 9.45, 22.59], [4.84, 6.81, 23.11], [7.27, 0.58, 23.11], [4.84, 10.39, 23.63], [7.27, 4.16, 23.63], [7.27, 6.0, 25.7], [9.68, 12.32, 25.7], [7.27, 9.58, 26.1], [4.85, 3.41, 26.27], [7.27, 0.74, 26.86], [4.86, 6.96, 26.67], [0.06, 8.83, 28.72], [7.28, 2.79, 28.97], [4.8, 12.38, 29.32], [7.28, 6.32, 29.39], [4.81, 3.65, 30.16], [7.27, 9.9, 29.43], [7.26, 9.63, 53.27], [0.03, 4.58, 52.51], [4.84, 4.61, 52.47], [2.45, 9.57, 53.22], [4.84, 6.73, 50.67], [7.27, 8.3, 50.81], [2.4, 8.21, 50.75], [9.67, 6.69, 50.68], [2.4, 9.79, 48.38], [4.84, 5.05, 48.38], [9.66, 5.07, 48.37], [7.26, 9.77, 48.37], [9.68, 6.68, 46.05], [2.43, 8.16, 46.06], [7.26, 8.18, 46.04], [4.85, 6.65, 46.05], [7.27, 9.79, 43.73], [0.02, 5.05, 43.74], [4.85, 5.07, 43.72], [2.44, 9.77, 43.72], [4.86, 6.68, 41.41], [7.3, 8.16, 41.41], [2.44, 8.18, 41.39], [0.04, 6.65, 41.4], [2.45, 9.79, 39.08], [4.89, 5.05, 39.09], [0.03, 5.07, 39.07], [7.32, 9.77, 39.08], [0.04, 6.68, 36.76], [2.48, 8.16, 36.76], [7.31, 8.18, 36.74], [4.91, 6.65, 36.75], [7.4, 9.97, 34.6], [0.06, 5.03, 34.41], [4.87, 5.1, 34.36], [2.56, 9.6, 34.34], [4.74, 6.18, 31.71], [7.33, 9.37, 32.0], [2.41, 8.08, 31.96], [0.11, 6.18, 31.74], [7.26, 3.4, 53.27], [0.03, 10.8, 52.51], [4.84, 10.84, 52.47], [2.45, 3.35, 53.22], [4.84, 0.5, 50.67], [7.27, 2.07, 50.81], [2.4, 1.99, 50.75], [9.67, 0.46, 50.68], [2.4, 3.56, 48.38], [4.84, 11.28, 48.38], [9.66, 11.3, 48.37], [7.26, 3.54, 48.37], [9.68, 0.45, 46.05], [2.43, 1.93, 46.06], [7.26, 1.95, 46.04], [4.85, 0.42, 46.05], [7.27, 3.56, 43.73], [0.02, 11.28, 43.74], [4.85, 11.3, 43.72], [2.44, 3.54, 43.72], [4.86, 0.45, 41.41], [7.3, 1.93, 41.41], [2.44, 1.95, 41.39], [0.04, 0.42, 41.4], [2.45, 3.56, 39.08], [4.89, 11.28, 39.09], [0.03, 11.3, 39.07], [7.32, 3.54, 39.08], [0.04, 0.45, 36.76], [2.48, 1.93, 36.76], [7.31, 1.95, 36.74], [4.91, 0.42, 36.75], [7.29, 3.62, 34.38], [0.37, 11.3, 34.47], [4.85, 11.26, 34.47], [2.48, 3.58, 34.41], [4.89, 0.75, 32.49], [7.29, 2.3, 31.81], [2.44, 2.11, 31.9], [0.01, 0.74, 32.47]], "largest_force_eV_per_A": 0.046}, "notes_on_the_results": {"warnings": ["In r²SCAN's narrower gaps the two crystals' bands overlap, so charge that passes between them may make the offsets too small.", "The joined cell has rearranged, moving an atom of Hg in HgCdTe₂ by 1.2 Å, and another search could end elsewhere.", "The crystals have begun to react or mix, and the values include that. These atoms have lost at least half of their shortest bonds to their own crystal, and are bonded to the other: 1 Hg of HgCdTe₂ (from Te to Sb)."]}, "run_times": ["structure search with the learned potential PET-MAD and D3 (176 atoms): 355 s on 16 vCPUs (AMD EPYC).", "r²SCAN+rVV10 potentials and edges of a bulk crystal in our DFT code, 2 runs (4 to 6 atoms): 4 to 6 s each on 16 vCPUs (AMD EPYC).", "HSE06 band edges of a bulk crystal in our DFT code, 2 runs (4 to 6 atoms): 8 to 11 s each on 16 vCPUs (AMD EPYC).", "r²SCAN+rVV10 relaxation of a slab in our DFT code, 3 runs (80 to 176 atoms): 113 to 996 s each on 16 vCPUs (AMD EPYC).", "r²SCAN+rVV10 single point of a slab in our DFT code, 3 runs (80 to 176 atoms): 74 to 657 s each on 16 vCPUs (AMD EPYC)."]}